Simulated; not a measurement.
{"title": "Mg dissolved in θ-TaN", "series": ["Guests in θ-TaN, between the sites", "Guests in θ-TaN, on the Ta site", "Mg in conducting nitrides, between the sites", "Mg in conducting nitrides, on a metal's site"], "method": "Plane-wave PAW DFT in our DFT code, in a neutral periodic cell of the ideal crystal, of fixed size, at 0 K, with no zero-point energy or spin–orbit coupling. The learned potential PET-OMat-S 1.0 proposed starting structures, and gives none of the values. r²SCAN relaxed them with quicker settings: a 2×2×2 k-mesh, a smearing of 0.2 eV, coarser grids, larger cores for a host's late metals, and plane waves that fade out around 390 eV. r²SCAN's energies are single points at those structures, on a 6×6×6 mesh (interpolated from a coarser one) with that cutoff at 510 eV and a search for lower electronic and magnetic states, and are extrapolated from a smearing of 0.1 eV to none. PBEsol, RPBE and optB86b-vdW gave single points on the coarse mesh, with spin only where r²SCAN has moments and with those structures stretched to each one's own lattice, and take r²SCAN's correction for the mesh. Tantalum has 13 valence electrons.", "definitions": "A solution energy is that of putting one guest atom in the crystal, and is positive where that costs energy. The guest comes from hexagonal close-packed Mg. A removed host atom goes to a reservoir at either of two limits. Each is where the host meets that pure element (body-centred cubic Ta; N₂ gas) or, if that comes first, where the other element's vacancies cost nothing. Each method has its own limits, which are named as in r²SCAN. These are outer bounds, which ignore antisites, the host's other compounds and any that the guest would form. A relaxation volume is by how much the defect would swell the crystal at a fixed shape (which the bulk modulus also assumes), from the cell's pressure. The strain energy is roughly what that swelling would take off the solution energy, and hasn't been taken off. A route's highest saddle includes the making of any vacancy, and so is its activation energy in equilibrium, along its easiest direction. Routes and sites that aren't listed aren't compared, and may be lower.", "known_errors": "These solution energies haven't been checked against measurements. Interstitials' barriers in compounds haven't been checked against measurements. In tests, a final mesh 1.6 times as dense moved 9 solution energies by 0.03 eV on average (0.9% of their size, and 0.06 eV at most). Cells of twice the size moved 15 solution energies by 0.05 eV on average (1.4% of their size, and 0.19 eV at most). VASP in our DFT code's place moved 9 solution energies by 0.01 eV on average (0.3% of their size, and 0.03 eV at most).", "host": {"name": "θ-TaN", "structure": "WC type", "space_group": "P-6m2 (187)", "r²SCAN lattice constants, Å": [2.936, 2.936, 2.885], "r²SCAN bulk modulus, GPa": 357, "supercell": "128 sites, at least 11.54 Å from their images", "formation energy, eV per atom": {"r²SCAN": -1.33, "PBEsol": -1.33, "RPBE": -0.94, "optB86b-vdW": -1.33}, "r²SCAN mean Bader charges, e": {"Ta": 1.66, "N": -1.66}, "r²SCAN chemical potentials, in eV from the pure elements'": {"Ta-rich": {"Ta": 0.0, "N": -2.65}, "N-rich": {"Ta": -2.65, "N": 0.0}}}, "sites": {"on the Ta site": {"solution energy, eV": {"against pure Ta": {"r²SCAN": 2.48, "PBEsol": 2.48, "RPBE": 2.22, "optB86b-vdW": 2.37}, "Ta-rich": {"r²SCAN": 2.48, "PBEsol": 2.48, "RPBE": 2.22, "optB86b-vdW": 2.37}, "N-rich": {"r²SCAN": -0.18, "PBEsol": -0.19, "RPBE": 0.33, "optB86b-vdW": -0.3}}, "agreement": "r²SCAN, PBEsol, RPBE and optB86b-vdW put its value against pure Ta from 2.22 to 2.48 eV, a spread of 10% of r²SCAN's value.", "in r²SCAN": {"guest's nearest atoms' distances, Å": {"N": [2.27, 2.27, 2.27, 2.27, 2.27, 2.27], "Ta": [2.86, 2.86, 2.93, 2.93, 2.93, 2.93, 2.93, 2.93]}, "guest's Bader charge, e": 1.69, "guest's Bader volume, Å³": 4.6, "guest's moment, μB": 0.03, "relaxation volume, Å³": -0.5, "those distances in the perfect crystal, Å": {"N": [2.23, 2.23, 2.23, 2.23, 2.23, 2.23], "Ta": [2.88, 2.88]}, "guest's distance from the site, Å": 0.0, "largest move of a host atom, Å": 0.04, "strain energy of the fixed cell, eV": 0.0, "atoms around the guest (x y z from it, Å)": "N 0.00 1.72 1.48; N 0.00 1.72 -1.48; N -1.49 -0.86 1.48; N 1.49 -0.86 1.48; N -1.49 -0.86 -1.48; N 1.49 -0.86 -1.48; Ta 0.00 0.00 2.86; Ta 0.00 0.00 -2.86; Ta -2.93 -0.01 0.00; Ta -1.46 2.54 0.00; Ta 1.46 2.54 0.00; Ta 2.93 -0.01 0.00; Ta -1.47 -2.54 0.00; Ta 1.47 -2.54 0.00"}}, "added, as an interstitial": {"solution energy, eV": {"r²SCAN": 10.13, "PBEsol": 10.06, "RPBE": 9.95, "optB86b-vdW": 9.84}, "agreement": "r²SCAN, PBEsol, RPBE and optB86b-vdW put it from 9.84 to 10.13 eV, a spread of 3% of r²SCAN's value.", "in r²SCAN": {"form": "The guest lies off the sites, 1.69 Å from the nearest.", "guest's nearest atoms' distances, Å": {"N": [1.84, 1.84, 1.84], "Ta": [2.37, 2.37, 2.37, 2.37, 2.37, 2.37]}, "guest's moment, μB": 0.0, "relaxation volume, Å³": 14.7, "atoms around the guest (x y z from it, Å)": "N 0.00 -1.84 0.00; N -1.60 0.92 0.00; N 1.60 0.92 0.00; Ta 1.57 -0.90 1.53; Ta 0.00 1.81 1.53; Ta -1.57 -0.90 1.53; Ta 0.00 1.81 -1.53; Ta -1.57 -0.90 -1.53; Ta 1.57 -0.90 -1.53; N 0.00 -1.71 2.91; N -1.48 0.86 2.91; N 1.48 0.86 2.91; N 0.00 -1.71 -2.91; N -1.48 0.86 -2.91; N 1.48 0.86 -2.91; N 2.95 -1.70 0.00; N -2.95 -1.70 0.00; N 0.00 3.41 0.00", "strain energy of the fixed cell, eV": 0.18}}}, "compared": {"Ta-rich": {"lowest of these sites": {"r²SCAN": "Ta site", "PBEsol": "Ta site", "RPBE": "Ta site", "optB86b-vdW": "Ta site"}, "each route's highest saddle over the guest on its lowest site, eV": {"as an interstitial": {"r²SCAN": 10.75, "PBEsol": 10.63, "RPBE": 10.33, "optB86b-vdW": 10.44}}}, "N-rich": {"lowest of these sites": {"r²SCAN": "Ta site", "PBEsol": "Ta site", "RPBE": "Ta site", "optB86b-vdW": "Ta site"}, "each route's highest saddle over the guest on its lowest site, eV": {"as an interstitial": {"r²SCAN": 13.41, "PBEsol": 13.3, "RPBE": 12.22, "optB86b-vdW": 13.11}}}}, "run_times": ["r²SCAN relaxation of the perfect supercell, in our DFT code (128 atoms): 56 s on 16 vCPUs (AMD EPYC).", "r²SCAN single points at the full cutoff, on the fine mesh with a search for lower electronic states, and on the coarse mesh, in our DFT code, 2 runs (128 atoms): 532 to 3,004 s each on 16 vCPUs (AMD EPYC).", "single points in PBEsol, RPBE, optB86b-vdW, in our DFT code, 2 runs (128 atoms): 117 to 1,028 s each on 8 vCPUs (AMD EPYC).", "relaxations of a reference crystal or molecule in each functional, in our DFT code, 8 runs (1 to 2 atoms): 5 to 23 s each on 8 vCPUs (AMD EPYC).", "a search for single sites' forms with the learned potential PET-OMat-S 1.0, which only proposes structures (128 atoms): 54 s on 4 vCPUs (Intel Xeon).", "r²SCAN relaxations of one site, in our DFT code (128 atoms): 73 s on 8 vCPUs (AMD EPYC).", "a search for forms and paths with the learned potential PET-OMat-S 1.0, which only proposes structures, 2 runs (129 atoms): 1,459 to 1,687 s each on 8 vCPUs (AMD EPYC, Intel Xeon).", "a stretch of the search for the lowest path, which is many r²SCAN relaxations and elastic bands, in our DFT code, 7 runs (129 atoms): 1,259 to 3,974 s each on 16 vCPUs (AMD EPYC, Intel Xeon).", "a stretch of the search for the lowest path, which is many r²SCAN relaxations and elastic bands, in our DFT code: 2 s on one H100.", "r²SCAN single points at the full cutoff, on the fine mesh with a search for lower electronic states, and on the coarse mesh, in our DFT code, 3 runs (129 atoms): 37 to 41 s each on one H100.", "single points in PBEsol, RPBE, optB86b-vdW, in our DFT code (129 atoms): 22 s on one H100."]}